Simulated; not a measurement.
{"formula": "Fr2Cu2VTe4", "space_group": "C222", "property": "plasma frequency and Fermi velocity", "method": {"name": "r²SCAN+rVV10", "program": "The DFT code and BoltzTraP2 26.3.1", "known_error": "In our tests on 28 metals, its plasma frequencies missed the measured ones by 13% in the median and were mostly too high, most of all in the magnets Fe and FeSn, at 1.7 and 2.6 times the measured."}, "notes": ["BoltzTraP2 interpolated the bands from 335 irreducible k-points. The sums over the Fermi surface are at 300 K, without spin–orbit coupling. The plasma frequency is Drude's, unscreened. All electrons are taken to have one mean free path λ, which isn't calculated. Correlations that make electrons heavier are left out.", "These are the figures of the magnetic order that is given, and can change much with that order.", "The remaining notes are on the crystal's structure and ground state.", "Nearly all the compounds of Fr from which the hull is built are copies of like elements' compounds, so a missing competing phase is likelier than usual.", "r²SCAN+rVV10 can give a metal moments that are too large, or that the real one lacks, and can choose the wrong order."], "caution": "Some of these results are doubtful; see the notes after them.", "structure": {"cell": {"a": 6.201, "b": 15.248, "c": 6.2}, "sites": [["Fr", "4k", 0.25, 0.25, 0.2549], ["Cu", "2a", 0, 0, 0], ["Cu", "2c", 0.5, 0, 0.5], ["V", "2b", 0, 0.5, 0], ["Te", "8l", 0.247, 0.4076, 0.7538]], "relaxed_in": "r²SCAN+rVV10", "starting_structure": "a guess, made by putting other elements into another crystal's structure, with its cell estimated from like compounds, by learned potentials and a fit to DFT's volumes"}, "values": {"plasma_frequency_eV": 1.19, "rms_fermi_velocity_1e5_m_per_s": 2.58, "resistivity_times_mean_free_path_1e-16_ohm_m2": 90.3, "lowest_plasma_frequency_eV": 0.36, "highest_plasma_frequency_eV": 1.46, "resistivity_times_mean_free_path_along_best_axis_1e-16_ohm_m2": 60.8, "resistivity_times_mean_free_path_along_worst_axis_1e-16_ohm_m2": 903, "spin_polarisation_of_current_percent": 100}, "ground_state": {"method": "r²SCAN+rVV10", "program": "dft", "energy_above_hull_meV_per_atom": 0, "magnetic_order": "ferromagnetic", "kind_of_order_is_decided_in_this_method": false}, "notes_on_the_results": {"notes": ["The plasma frequency is 1.46 eV along a, 1.42 along c and 0.36 along b, with a root mean square of 1.19.", "The resistivity times λ is 60.8 × 10⁻¹⁶ Ω m² along a, 63.7 along c and 903 along b, with a harmonic mean of 90.3.", "The mean plasma frequency is 1.19 eV for the majority spin and 0.00 eV for the minority spin, which add in squares. In these sums the two spins have 0.27 and 0.00 states per eV and atom. With one relaxation time, the current's spin polarisation is 100%, in favour of the majority spin.", "In this method it has few carriers, whose number rests on a slight overlap of the bands, so these figures are only rough.", "The remaining notes are on the crystal's structure and ground state.", "The magnetic order is undecided, since the lowest states are too close to rank with confidence."]}, "run_times": {"this_property": ["r²SCAN+rVV10 single point with band energies, 5 runs (9 atoms, 288 k-points, spin-polarised): from 1.9 min (bands at 58 k-points) to 7.3 min (bands at 320 k-points) on 16 vCPUs (Intel Xeon), summing to 25 min.", "BoltzTraP2, band interpolation and Boltzmann transport, 3 runs (9 atoms, 5 bands): from 4 s (58 irreducible k-points) to 4 s (335 irreducible k-points) on 4 vCPUs (AMD EPYC), summing to 12 s.", "Together these used 6.7 vCPU-hours."]}}